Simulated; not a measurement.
{"reaction": "AlH(CH3)2 + CH3 → AlH(CH2)(CH3) + CH4", "what": "Abstraction in the gas: CH3 takes H from C.", "about": "One reaction of two uncharged molecules in the gas. The first is a precursor for atomic layer or chemical vapour deposition, a fragment of one or the product of its earlier exchanges, and the other a co-reactant, etchant, by-product or radical that it may meet. Such reactions run where doses overlap, and are only analogues of those on a surface. The reaction was listed by rule, so the same pair may react faster in another way, and its molecules may never have been made. Each is taken as a monomer, though some, such as BH3 and many of Al's, dimerise. Formulas show which atoms are joined, and no multiple bonds.", "method": {"program": "PySCF 2.15.1, in Gaussian basis sets with density fitting. Elements beyond Kr have scalar-relativistic core potentials, and lighter ones no relativity.", "search": "The learned potential OrbMol-v2 searched each molecule's shapes, conformers and spins. It sought the path from random guesses with the bonds half made, and by drawing the free molecules together, and followed each saddle down on both sides. Isomers of one complex are taken to interconvert freely.", "structures": "The lowest few forms of each molecule and the lowest path's saddles were relaxed in ωB97X-D3(BJ), in def2-TZVP with def2-SVP on C and H. So were that path's intermediates, and the reactants' complex and the deepest one where the potential binds them by over 34 kJ/mol, in one whole spin. That functional also gave the harmonic vibrations (by finite differences), the dipoles, the Mayer bond orders and the Hirshfeld charges, whose free atoms are spherical, spin-restricted Hartree–Fock ones.", "energies": "Single points on those structures in def2-TZVPD, with no counterpoise correction. ωB97M-V is the main method, and each molecule has the spin that is lowest in it. Open shells are unrestricted, and so is a singlet saddle, pair's complex or molecule with a partly filled d shell, where ωB97X-D3(BJ) finds that lower. Those states were tested for stability only in that functional, from which the others start. The d⁰ molecules of Cr, Ru and Os were tested too, unless a doubt says otherwise, but are taken as open shells only where all four functionals prefer that by 8 kJ/mol or more, since exact exchange favours it. Other singlet molecules are restricted and untested. r²SCAN has no exact exchange, and usually puts barriers too low. Spin–orbit coupling is left out, but for the levels of free O, OH and halogen atoms, which are from separate first-order PBE0 runs in our DFT code.", "CCSD(T)": "On restricted Hartree–Fock orbitals with a frozen core, in def2-TZVPP, plus MP2's change on going to def2-QZVPP. It isn't extrapolated to a complete basis. Transition metals' outer s and p shells, and the d shells of Ga to Br and In to I, are correlated in these valence bases with no counterpoise correction, which overbinds their saddles and complexes (by up to 26 kJ/mol, or 39%, in a few tests in MP2).", "thermal_terms": "Ideal gases at 1 bar, of rigid rotors with unscaled harmonic vibrations, each in one conformer. The entropy of modes under about 100 cm⁻¹ is damped by Grimme's formula. All the methods share these terms.", "rates": "Transition-state theory from the free reactants over each saddle, with Eckart's tunnelling. That is in series with their meeting, as hard spheres 5 Å across, and with the products' parting, by detailed balance with such a meeting (or for a single product, with its falling apart at kT/h). They're forward rates, in the limit of high pressure, with any complex in a steady state. An error of 10 kJ/mol changes one eightfold at 300 °C. The shared entropies' error can be tenfold too, and isn't in the spread."}, "known_errors": ["Against measurements on small molecules, ωB97M-V missed three of our five marks. Its reaction enthalpies are off by 7 kJ/mol on average (8%) in 27 cases with no transition metal, which passed, and by 20 (24%) in 14 with one, which missed. Its 16 rates of abstraction are off threefold on average, which passed. Its 12 other rates are off twentyfold, and their changes between like cases by 106%, which missed. The worst are its only two of transition metals: Ti(NMe2)4 with NH3 is ten million times too slow, for no known reason, and Fe(CO)4 with H2, which changes spin, 20,000 times too fast. Its 20 activation energies are off by 7 kJ/mol (42%), which missed. In that order CCSD(T), which lacks that Ti case, is off by 6%, 16%, elevenfold, eightfold and 21%. Four more cases have no calculated rate. Nearly all the rates are of silanes and germanes, and none is of Mo, W, Ru, Rh or Ir, nor of an exchange between centres, a silylation, an addition to an oxo or a transfer of O.", "In 47 random cases with a rate, most of them small, a separate search from other random starts gave one over ten times higher in 1 (2%), by 300,000 times, and over ten times lower in 2.", "DFT refines only the potential's lowest saddle for a stage, unless that fails. "], "molecules": {"AlH(CH3)2": {"spin": "singlet", "reacting_bonds": ["C–H 1.11 Å, order 0.93"], "charges_e": ["Al +0.55", "C -0.32"], "dipole_D": 0.75, "symmetry_number": 2}, "CH3": {"spin": "doublet", "dipole_D": 0.0, "symmetry_number": 6}, "AlH(CH2)(CH3)": {"spin": "doublet", "charges_e": ["Al +0.52"], "dipole_D": 0.84, "symmetry_number": 1}, "CH4": {"spin": "singlet", "reacting_bonds": ["C–H 1.10 Å, order 1.00"], "dipole_D": 0.0, "symmetry_number": 12}}, "reaction_enthalpy_at_298_K_kJ_mol": {"ωB97M-V": -28.3, "PW6B95-D3(BJ)": -30.4, "PBE0-D3(BJ)": -27.3, "r²SCAN-D4": -26.0, "CCSD(T)": -28.5, "range": "4.4 kJ/mol, 16% of their mean size", "signs": "agree"}, "of_which_zero_point_kJ_mol": 7.7, "reaction_entropy_at_298_K_J_mol_K": -12.3, "ωB97M-V_reaction_free_energy_at_1_bar_kJ_mol": {"100 °C": -24.0, "200 °C": -23.1, "300 °C": -22.1, "400 °C": -21.2}, "paths": [{"whole_spin": "doublet", "tries": 312, "path": "The lowest found. A lower one may exist.", "stages": [{"saddle_between": "the reactants' complex and the products' complex, by descents in DFT", "imaginary_mode_cm-1": "1658i", "enthalpy_over_the_free_reactants_at_298_K_kJ_mol": {"ωB97M-V": 46.1, "PW6B95-D3(BJ)": 34.8, "PBE0-D3(BJ)": 30.1, "r²SCAN-D4": 30.1, "CCSD(T)": 47.0, "range": "16.9 kJ/mol, 45% of their mean size", "signs": "agree"}, "of_which_zero_point_kJ_mol": -0.6, "entropy_at_298_K_J_mol_K": -129.3, "parting": ["C–H 1.30 Å, order 0.56"], "forming": ["C–H 1.42 Å, order 0.47"], "charge_on_the_first_reactants_atoms_e": 0.0, "spin_on_them": 0.46, "structure_Å": "Al 0.00 0.00 0.00; C 0.13 -1.38 -1.35; H -0.56 -0.90 -2.35; H -0.38 -2.34 -1.17; H 1.11 -1.56 -1.82; C 1.26 1.49 0.06; H 2.02 1.45 -0.74; H 1.79 1.52 1.02; H 0.73 2.46 -0.02; H -1.21 -0.04 1.03; C -1.26 -0.51 -3.51; H -1.15 -1.34 -4.21; H -2.29 -0.36 -3.15; H -0.76 0.41 -3.83"}], "lowest_complexes_found": [{"what": "the reactants' complex", "enthalpy_over_the_free_reactants_at_298_K_kJ_mol": {"ωB97M-V": -25.0, "PW6B95-D3(BJ)": -29.3, "PBE0-D3(BJ)": -29.2, "r²SCAN-D4": -30.0, "range": "5.0 kJ/mol, 18% of their mean size", "signs": "agree"}, "entropy_at_298_K_J_mol_K": -122.1, "parting": ["C–H 1.10 Å, order 0.94"], "forming": ["C–H 3.41 Å, order 0.00"], "other_bonds_between_the_two": ["Al–C 2.48 Å, order 0.35"], "charge_on_the_first_reactants_atoms_e": -0.18, "spin_on_them": 0.18}]}], "rates": {"°C": [100, 200, 300, 400], "log10_rate_constant_cm3_per_molecule_and_s": {"ωB97M-V": [-18.8, -17.7, -16.8, -16.2], "PW6B95-D3(BJ)": [-17.2, -16.4, -15.8, -15.3], "PBE0-D3(BJ)": [-16.6, -15.9, -15.4, -15.0], "r²SCAN-D4": [-16.6, -15.9, -15.4, -15.0], "CCSD(T)": [-18.9, -17.8, -16.9, -16.3], "range": [2.3, 1.9, 1.5, 1.3]}, "ωB97M-V_log10_chance_per_collision": [-9.6, -8.5, -7.7, -7.1], "ωB97M-V_limited_at_300_°C_by": "a saddle", "ωB97M-V_tunnelling_factor_at_the_highest_saddle": [8.1, 3.3, 2.2, 1.8]}, "run_times": ["search over shapes, conformers and spins, with the learned potential OrbMol-v2, 4 runs (4 to 10 atoms): 9 to 25 s each on 4 vCPUs (AMD EPYC, Intel Xeon).", "ωB97X-D3(BJ) relaxations and vibrations, and single points in four functionals, in PySCF, 4 runs (4 to 10 atoms): 15 to 182 s each on 4 vCPUs (AMD EPYC).", "search for a reaction's path, with the learned potential OrbMol-v2, 2 runs (14 atoms): 284 to 293 s each on 16 vCPUs (AMD EPYC, Intel Xeon).", "ωB97X-D3(BJ) saddle search and vibrations, and single points in four functionals, in PySCF (14 atoms): 1,054 s on 4 vCPUs (AMD EPYC).", "ωB97X-D3(BJ) relaxation of a complex, its vibrations, and single points in four functionals, in PySCF (14 atoms): 499 s on 4 vCPUs (AMD EPYC).", "CCSD(T) in a triple-zeta basis, and MP2 in that and a quadruple-zeta one, in PySCF (14 atoms): 851 s on 16 vCPUs (AMD EPYC).", "CCSD(T) in a triple-zeta basis, and MP2 in that and a quadruple-zeta one, in PySCF, 3 runs (4 to 10 atoms): 7 to 158 s each on 4 vCPUs (AMD EPYC).", "CCSD(T) in a triple-zeta basis, and MP2 in that and a quadruple-zeta one, in PySCF (9 atoms): 284 s on 8 vCPUs (AMD EPYC)."]}